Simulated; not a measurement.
{"formula": "EuReH9", "space_group": "P6_3/mmc", "property": "magnetic ground state among collinear orders", "method": {"name": "r²SCAN", "program": "dft", "known_error": "On compounds whose moments are Eu's in our tests, it told rightly whether a magnet has a net moment or is an antiferromagnet in 40 of 65, gave a net moment to 25 of the 51 antiferromagnets, and gave moments to all 6 that have no magnetic order. Its competing phases and elements may have used any of our builds. Put on one zero, their energies agreed within 0.13 meV per atom in nine of ten, but about one magnetic run in fifty ended in another state."}, "notes": ["The moments are spins alone, and a site's is that within a sphere whose radius is about 0.4 of its atom's shortest bond.", "The values with spin–orbit coupling rest on a further run, with no atom moved and the spins started along c. All the others leave it out.", "r²SCAN can make the volume of a compound of divalent Eu 5% too small.", "r²SCAN puts europium's filled 4f states too high, so the real gap may be much wider than r²SCAN's.", "With spin–orbit coupling a gap in r²SCAN is usually too narrow, so it needn't be nearer the real one than the gap without."], "caution": "Some of these results are doubtful; see the notes after them.", "structure": {"cell": {"a": 4.94, "c": 9.091}, "sites": [["Eu", "2a", 0, 0, 0], ["Re", "2c", "1/3", "2/3", 0.25], ["H", "6h", 0.1396, 0.2792, 0.25], ["H", "12k", 0.4745, 0.949, 0.1183]], "relaxed_in": "r²SCAN", "starting_structure": "a guess, made by putting other elements into another crystal's structure, and relaxing or resizing it with learned potentials"}, "values": {"magnetic_order": "ferromagnetic", "kind_of_order_is_decided_in_this_method": false, "net_moment_μB_per_formula_unit": 7.0, "magnetisation_T": 0.85, "site_moments_μB": {"Eu": 6.76}, "with_spin_orbit": {"sizes_of_spin_moments_μB": {"Eu": 6.73}, "net_spin_moment_μB_per_formula_unit": 6.98}, "without_it_on_the_same_k_points": {"sizes_of_spin_moments_μB": {"Eu": 6.76}, "net_spin_moment_μB_per_formula_unit": 7.0}, "list_of_orders": [{"order": "parallel spins", "energy_meV_per_magnetic_atom": 0}, {"order": "spins opposed in half of the Eu–Eu pairs at 4.55 Å and none at 4.94 Å", "energy_meV_per_magnetic_atom": 0.2}, {"order": "spins opposed in all of the Eu–Eu pairs at 4.55 Å and none at 4.94 Å", "energy_meV_per_magnetic_atom": 0.4}, {"order": "spins opposed in none of the Eu–Eu pairs at 4.55 Å and 2/3 at 4.94 Å", "energy_meV_per_magnetic_atom": 0.5}]}, "ground_state": {"method": "r²SCAN", "program": "dft", "energy_above_hull_meV_per_atom": 0}, "notes_on_the_results": {"notes": ["By their coarse meshes of k-points, the list's energies can be several meV off.", "The magnetic order is undecided, since the lowest states are too close to rank with confidence. One of them has opposed spins and no net moment, and the values are for another.", "This is the lowest state found from six collinear starts. The list's distances and energies, per Eu, are from rougher runs with fewer k-points, on the structure relaxed from parallel spins. With the full k-points, and relaxed only where that promised a gain, the best other state of short period (spins opposed in all of the pairs at 4.55 Å and none at 4.94 Å) lies 0.4 meV per Eu higher. An order that turns over less often, as with two layers up and two down, or unevenly, as with one spin in four, lies closer to parallel spins, at +0.2 meV per Eu with the full k-points, but isn't counted as the best other state. The gap depends on the order: in r²SCAN and on the same k-points, another state, with opposed spins and no net moment, has a gap that is 0.13 eV wider. In the rougher runs, an opposed order at +1.7 meV per Eu has a gap in r²SCAN that is 0.18 eV wider than parallel spins'. The list leaves out further states, from +1.1 up."]}}